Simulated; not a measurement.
{"series": "Ru clusters on bare MgO(100)", "what_changes": "the number of atoms", "about": "These values are gathered from the members' own records, and the series may have further members that aren't given here. A pair of members is compared in the methods that have both. The methods disagree on it if two put it in opposite orders, each by more than any stated margin, and it's otherwise too close to tell if one is within that margin. Signs are counted likewise. A percentage is null where the mean size is within the margin. Agreement between methods doesn't show that they're right.", "quantities": [{"quantity": "heaped less flat, for the whole cluster (positive if flat is lower), in eV", "methods_and_checks": ["Slab DFT in our DFT code, on the lowest flat and heaped clusters that a search with learned potentials and DFT found. Each semilocal method relaxed those, and any hybrid's or VASP's values are single points. A positive binding is a gain. One that breaks or much stretches a bond of the slab counts as reacted, and is used only where no other was found, or where most clusters react. A cluster is heaped if an atom sits on top of others, or stands over 1.2 Å above one and clearly further from the slab, so an upright one counts. Any other is called flat, and can be tilted, puckered or even three-dimensional. Either may be a saddle. This method missed our own marks against measurements. In r²SCAN+rVV10, dimers' binding on metals had a median error of 47% (0.09 eV; always guessing the measured median gives 34%), too strong in 6 of 14, with the right sign in 10 of 11 changes over 0.1 eV. Lone atoms' binding, nearly all on metals, had a median error of 26% (0.53 eV; always guessing the measured median gives 15%), too strong in 21 of 26, with the right sign in 48 of 62 changes over 0.1 eV. Whether the flat cluster of six is the lower gave the observed wetting in 50 of 59 pairs, and wrongly said 'wets' in 9 and 'does not wet' in 0, while guessing that metals alone are wetted gets 50. No nitride, silica or passivated face was among these. The search can miss a form's lowest cluster, and the slab, its mesh or a sheet's cell can be too small. A search of twice the effort from another seed, on 25 random pairs whose surface mostly stays intact, ended over 0.1 eV lower for 8 of 129 structures and as much higher for 1 (by at most 1.2 eV, or 11% of that one's binding against free atoms). It found 6 forms that the first hadn't, and missed 3. With a denser mesh (and a metal one layer thicker) or a wider sheet, the binding per atom of 12 clusters of four against free atoms moved by at most 0.09 eV (2%). Heaped less flat moved by at most 0.11 eV (10% of its mean size), but for one case whose new search missed the lowest heap, by 2.0 eV."], "members": [{"member": "2 atoms", "r²SCAN+rVV10": 1.05, "PBEsol": 0.75, "rev-vdW-DF2": 0.63, "HSE06+D3(BJ)": 1.16}, {"member": "3 atoms", "r²SCAN+rVV10": -0.68, "PBEsol": -0.38, "rev-vdW-DF2": -0.73}, {"member": "4 atoms", "note": "Its own record lists doubts.", "r²SCAN+rVV10": -0.11, "PBEsol": 0.84, "rev-vdW-DF2": 0.68, "HSE06+D3(BJ)": -0.35}, {"member": "5 atoms", "note": "Its flat form's atoms differ in height by 1.2 Å, so that form isn't a level layer. Its own record lists doubts.", "r²SCAN+rVV10": -1.97, "PBEsol": -1.75, "rev-vdW-DF2": -1.55}, {"member": "6 atoms", "note": "Its flat form's atoms differ in height by 1.1 Å, so that form isn't a level layer. Its own record lists doubts.", "r²SCAN+rVV10": -2.42, "PBEsol": -2.34, "rev-vdW-DF2": -2.2, "HSE06+D3(BJ)": -1.85}], "agreement": {"margin": 0.05, "all methods": {"on_each_member's_sign": {"agree": 4, "disagree": 1}, "on_each_pair's_order": {"agree": 9, "disagree": 1}}, "PBEsol against r²SCAN+rVV10": {"on_each_member's_sign": {"agree": 4, "disagree": 1}, "on_each_pair's_order": {"agree": 9, "disagree": 1}, "mean_difference": 0.25, "mean_absolute_difference_as_percent_of_the_mean_size": 29.7, "mean_absolute_difference_in_changes_between_members_as_percent_of_their_mean_size": 30.9}, "rev-vdW-DF2 against r²SCAN+rVV10": {"on_each_member's_sign": {"agree": 4, "disagree": 1}, "on_each_pair's_order": {"agree": 9, "disagree": 0, "too_close_to_tell": 1}, "mean_difference": 0.192, "mean_absolute_difference_as_percent_of_the_mean_size": 30.5, "mean_absolute_difference_in_changes_between_members_as_percent_of_their_mean_size": 32.8}, "HSE06+D3(BJ) against r²SCAN+rVV10": {"on_each_member's_sign": {"agree": 3, "disagree": 0}, "on_each_pair's_order": {"agree": 3, "disagree": 0}, "mean_difference": 0.147, "mean_absolute_difference_as_percent_of_the_mean_size": 25.7, "mean_absolute_difference_in_changes_between_members_as_percent_of_their_mean_size": 23.3}}}, {"quantity": "binding of the last atom, against a lone adatom, in eV", "methods_and_checks": ["Slab DFT in our DFT code, on the lowest flat and heaped clusters that a search with learned potentials and DFT found. Each semilocal method relaxed those, and any hybrid's or VASP's values are single points. A positive binding is a gain. One that breaks or much stretches a bond of the slab counts as reacted, and is used only where no other was found, or where most clusters react. A cluster is heaped if an atom sits on top of others, or stands over 1.2 Å above one and clearly further from the slab, so an upright one counts. Any other is called flat, and can be tilted, puckered or even three-dimensional. Either may be a saddle. This method missed our own marks against measurements. In r²SCAN+rVV10, dimers' binding on metals had a median error of 47% (0.09 eV; always guessing the measured median gives 34%), too strong in 6 of 14, with the right sign in 10 of 11 changes over 0.1 eV. Lone atoms' binding, nearly all on metals, had a median error of 26% (0.53 eV; always guessing the measured median gives 15%), too strong in 21 of 26, with the right sign in 48 of 62 changes over 0.1 eV. Whether the flat cluster of six is the lower gave the observed wetting in 50 of 59 pairs, and wrongly said 'wets' in 9 and 'does not wet' in 0, while guessing that metals alone are wetted gets 50. No nitride, silica or passivated face was among these. The search can miss a form's lowest cluster, and the slab, its mesh or a sheet's cell can be too small. A search of twice the effort from another seed, on 25 random pairs whose surface mostly stays intact, ended over 0.1 eV lower for 8 of 129 structures and as much higher for 1 (by at most 1.2 eV, or 11% of that one's binding against free atoms). It found 6 forms that the first hadn't, and missed 3. With a denser mesh (and a metal one layer thicker) or a wider sheet, the binding per atom of 12 clusters of four against free atoms moved by at most 0.09 eV (2%). Heaped less flat moved by at most 0.11 eV (10% of its mean size), but for one case whose new search missed the lowest heap, by 2.0 eV."], "members": [{"member": "2 atoms", "r²SCAN+rVV10": 2.58, "PBEsol": 3.12, "rev-vdW-DF2": 2.87, "HSE06+D3(BJ)": 2.13}, {"member": "3 atoms", "r²SCAN+rVV10": 2.9, "PBEsol": 3.3, "rev-vdW-DF2": 3.13}, {"member": "4 atoms", "note": "Its own record lists doubts.", "r²SCAN+rVV10": 2.88, "PBEsol": 4.21, "rev-vdW-DF2": 3.72}, {"member": "5 atoms", "note": "Its flat form's atoms differ in height by 1.2 Å, so that form isn't a level layer. Its own record lists doubts.", "r²SCAN+rVV10": 3.75, "PBEsol": 4.32, "rev-vdW-DF2": 4.02}, {"member": "6 atoms", "note": "Its flat form's atoms differ in height by 1.1 Å, so that form isn't a level layer. Its own record lists doubts.", "r²SCAN+rVV10": 3.97, "PBEsol": 5.11, "rev-vdW-DF2": 4.84}], "agreement": {"margin": 0.05, "all methods": {"on_each_member's_sign": {"agree": 5, "disagree": 0}, "on_each_pair's_order": {"agree": 9, "disagree": 0, "too_close_to_tell": 1}}, "PBEsol against r²SCAN+rVV10": {"on_each_member's_sign": {"agree": 5, "disagree": 0}, "on_each_pair's_order": {"agree": 9, "disagree": 0, "too_close_to_tell": 1}, "mean_difference": 0.796, "mean_absolute_difference_as_percent_of_the_mean_size": 24.8, "mean_absolute_difference_in_changes_between_members_as_percent_of_their_mean_size": 67.4}, "rev-vdW-DF2 against r²SCAN+rVV10": {"on_each_member's_sign": {"agree": 5, "disagree": 0}, "on_each_pair's_order": {"agree": 9, "disagree": 0, "too_close_to_tell": 1}, "mean_difference": 0.5, "mean_absolute_difference_as_percent_of_the_mean_size": 15.5, "mean_absolute_difference_in_changes_between_members_as_percent_of_their_mean_size": 50.7}}}, {"quantity": "energy per atom over the bulk metal, in eV", "methods_and_checks": ["Slab DFT in our DFT code, on the lowest flat and heaped clusters that a search with learned potentials and DFT found. Each semilocal method relaxed those, and any hybrid's or VASP's values are single points. A positive binding is a gain. One that breaks or much stretches a bond of the slab counts as reacted, and is used only where no other was found, or where most clusters react. A cluster is heaped if an atom sits on top of others, or stands over 1.2 Å above one and clearly further from the slab, so an upright one counts. Any other is called flat, and can be tilted, puckered or even three-dimensional. Either may be a saddle. This method missed our own marks against measurements. In r²SCAN+rVV10, dimers' binding on metals had a median error of 47% (0.09 eV; always guessing the measured median gives 34%), too strong in 6 of 14, with the right sign in 10 of 11 changes over 0.1 eV. Lone atoms' binding, nearly all on metals, had a median error of 26% (0.53 eV; always guessing the measured median gives 15%), too strong in 21 of 26, with the right sign in 48 of 62 changes over 0.1 eV. Whether the flat cluster of six is the lower gave the observed wetting in 50 of 59 pairs, and wrongly said 'wets' in 9 and 'does not wet' in 0, while guessing that metals alone are wetted gets 50. No nitride, silica or passivated face was among these. The search can miss a form's lowest cluster, and the slab, its mesh or a sheet's cell can be too small. A search of twice the effort from another seed, on 25 random pairs whose surface mostly stays intact, ended over 0.1 eV lower for 8 of 129 structures and as much higher for 1 (by at most 1.2 eV, or 11% of that one's binding against free atoms). It found 6 forms that the first hadn't, and missed 3. With a denser mesh (and a metal one layer thicker) or a wider sheet, the binding per atom of 12 clusters of four against free atoms moved by at most 0.09 eV (2%). Heaped less flat moved by at most 0.11 eV (10% of its mean size), but for one case whose new search missed the lowest heap, by 2.0 eV."], "members": [{"member": "2 atoms", "r²SCAN+rVV10": 4.05, "PBEsol": 4.53, "rev-vdW-DF2": 4.29}, {"member": "3 atoms", "r²SCAN+rVV10": 3.51, "PBEsol": 3.95, "rev-vdW-DF2": 3.72}, {"member": "4 atoms", "note": "Its own record lists doubts.", "r²SCAN+rVV10": 3.25, "PBEsol": 3.43, "rev-vdW-DF2": 3.29}, {"member": "5 atoms", "note": "Its flat form's atoms differ in height by 1.2 Å, so that form isn't a level layer. Its own record lists doubts.", "r²SCAN+rVV10": 2.92, "PBEsol": 3.1, "rev-vdW-DF2": 2.97}, {"member": "6 atoms", "note": "Its flat form's atoms differ in height by 1.1 Å, so that form isn't a level layer. Its own record lists doubts.", "r²SCAN+rVV10": 2.66, "PBEsol": 2.75, "rev-vdW-DF2": 2.62}], "agreement": {"margin": 0.04, "all methods": {"on_each_member's_sign": {"agree": 5, "disagree": 0}, "on_each_pair's_order": {"agree": 10, "disagree": 0}}, "PBEsol against r²SCAN+rVV10": {"on_each_member's_sign": {"agree": 5, "disagree": 0}, "on_each_pair's_order": {"agree": 10, "disagree": 0}, "mean_difference": 0.274, "mean_absolute_difference_as_percent_of_the_mean_size": 8.4, "mean_absolute_difference_in_changes_between_members_as_percent_of_their_mean_size": 30.9}, "rev-vdW-DF2 against r²SCAN+rVV10": {"on_each_member's_sign": {"agree": 5, "disagree": 0}, "on_each_pair's_order": {"agree": 10, "disagree": 0}, "mean_difference": 0.1, "mean_absolute_difference_as_percent_of_the_mean_size": 3.5, "mean_absolute_difference_in_changes_between_members_as_percent_of_their_mean_size": 21.7}}}]}